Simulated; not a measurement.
{"material": "Fm-3m KF(100) on P-4m2 InGaAs₂(001) [zincblende (100)]", "family": "junctions of semiconductors and insulators", "design": {"substrate": "InGaAs2", "film": "KF", "fit": 1}, "method": "One abrupt interface between two stoichiometric slabs in vacuum, at 0 K, with the film strained to the substrate. Indices are on the axes of each space group's standard setting. Each crystal was relaxed beforehand in r²SCAN+rVV10 in VASP. The learned potential PET-MAD ranked its faces and endings, and with D3 chose the arrangement, and but for magnetic metals and some other magnets set the film's thinning and inner displacements and each slab's far face, which DFT holds as they are. r²SCAN+rVV10 in our DFT code (PAW, 480 eV, dipole correction) relaxed up to 6 Å on each side of the interface, and the same atoms of each slab alone, for up to three pairs of endings. The values are those of the pair with the highest work of separation less the cost of its two cuts, which is the potential's less what the bare slabs gain in DFT. Band edges are those of the unstrained bulk crystals in HSE06, plus any spin–orbit shift from r²SCAN in VASP, lined up by the atoms' potentials in each slab's middle, and followed to the interface along any field there.", "check_against_measurements": {"summary": "The valence offsets were compared with published measurements on 103 pairs, whatever face was measured, and the conduction offsets on 40, many of them derived from measured gaps. They were 0.91 and 0.93 eV off (root mean square). Half of the valence offsets were within 0.38 eV, but 19 missed by over 1 eV, and the worst by 3.9 eV. Sorted afterwards, those with a face that is said to be made neutral by a partly filled plane, or with a warning of a field, did no better than predicting no change, and those with a gap of over 6 eV were about 1.2 eV off. The work and the dipole are unchecked. About a fifth of the library was added after this comparison: most of its magnets, ordered alloys and semimetals, every crystal of over 24 atoms, and those with Pr, Nd or a noble gas.", "properties": {"valence offset": {"bar": "missed, with a mean error in a change of 0.92 eV, against a bar of 0.35 and 1.76 for predicting no change", "least_change_taken_as_resolved": "0.95 eV"}, "conduction offset": {"bar": "missed, with a mean error in a change of 0.70 eV, against a bar of 0.35 and 1.42 for predicting no change", "least_change_taken_as_resolved": "0.95 eV"}}}, "warnings": ["Under this face, InGaAs₂'s ordered cell has planes with unlike shares of In and Ga, where a random alloy's are alike. So its bare levels and the values belong to this ordering and ending, and needn't be the alloy's.", "InGaAs₂ is a small ordered cell, which stands for a crystal whose mixed atoms are usually disordered. Its gap and band edges may differ from a random one's by a few tenths of an eV.", "Nothing tests how far the two crystals would react in time, or whether this interface could be grown. Other faces, endings or oxygen contents can give very different values."], "caution": "Some of these results are doubtful; see the notes after them.", "substrate": {"formula": "InGaAs2", "space_group": "P-4m2", "lattice_lengths_A": [4.129, 4.129, 5.929], "face": "(001)", "cells_in_the_ending": 2, "outer_planes_before_relaxing": "Ga, As₂ at 1.4 Å, In₂ at 3.0 Å", "on_the_relaxed_bare_face": "each element's outermost atom lies at a depth of 0.0 Å for Ga, 0.0 Å for As and 1.8 Å for In", "hse06_gap_eV": 0.56, "r2scan_rvv10_gap_without_spin_orbit_coupling_eV": 0.33, "spin_orbit_coupling_included": true, "bare_ionisation_energy_eV": 4.89, "bare_electron_affinity_eV": 4.33}, "film": {"formula": "KF", "space_group": "Fm-3m", "lattice_lengths_A": [5.277, 5.277, 5.277], "face": "(100)", "cells_in_the_ending": 1, "outer_planes_before_relaxing": "KF, KF at 2.6 Å", "on_the_relaxed_bare_face": "each element's outermost atom lies at a depth of 0.0 Å for K and 0.0 Å for F", "note": "The lattice lengths are the unstrained crystal's, and the bare levels the strained film's.", "hse06_gap_eV": 8.4, "r2scan_rvv10_gap_without_spin_orbit_coupling_eV": 6.93, "spin_orbit_coupling_included": false, "bare_ionisation_energy_eV": 7.68, "bare_electron_affinity_eV": -0.72}, "fit": "5 cells of KF(100) on 4 of InGaAs₂(001), with [031] along [010], in 68.2 Å² and 134 atoms; the film is strained by −1.0% and −1.0% in the plane and +0.6% along its normal", "values": {"valence_offset_eV": -4.31, "conduction_offset_eV": 3.53, "work_of_separation_J_per_m2": 0.37, "shortest_distance_across_A": 1.94, "interface_dipole_eV": -1.52, "alignment": "straddling (type I), with the lower conduction edge in InGaAs₂ and the higher valence edge in InGaAs₂"}, "standard_errors": {"work_of_separation_J_per_m2": 0.01, "valence_offset_eV": 0.42, "conduction_offset_eV": 0.42, "interface_dipole_eV": 0.25, "shortest_distance_across_A": 0.18}, "definitions": {"valence_offset_eV": "The film's valence edge less the substrate's.", "conduction_offset_eV": "The film's conduction edge less the substrate's.", "work_of_separation_J_per_m2": "The energy to part the interface into two relaxed slabs, with the film still strained.", "shortest_distance_across_A": "The shortest distance between an atom of the substrate and one of the film.", "interface_dipole_eV": "How far joining raises the film's levels against the substrate's, from where a common vacuum level puts them.", "standard_errors": "Rough allowances for tied endings, a field in a slab, charge in r²SCAN's bands or a semimetal's gap on the k-mesh. They aren't statistical, and leave out the method's own error."}, "search": ["the learned potential PET-MAD, with D3's dispersion, relaxed 32 placings of 2 pairs of endings, and has a work of separation of 0.42 J/m² for this one", "InGaAs₂(001) is made neutral by a partly filled outer plane, and ends, before relaxing and in 2 cells of its face, in Ga, As₂ at 1.4 Å, In₂ at 3.0 Å", "KF ends, before relaxing and in one cell of its face, in KF, KF at 2.6 Å", "InGaAs₂'s indices are on its ordered cell's axes, and its (001) is the (100) face of its parent zincblende"], "other_endings": ["in the same DFT with InGaAs₂ ending in In, As₂ at 1.6 Å, Ga₂ at 3.0 Å, which ranks 0.03 J/m² behind: valence offset −5.16 eV, conduction offset +2.68 eV, dipole −2.02 eV and work of separation 0.38 J/m², with a bare ionisation energy of 4.55 eV for InGaAs₂ and F–In nearest across (its joined cell's furthest atom, of In, moved 1.04 Å)", "another pair of endings ties with the first, in this ranking or in the potential's alone, so its values could have come first"], "bonding": "shortest distance across 1.94 Å (F–Ga, the film's atom first); contacts within 1.17 times their covalent radii and 0.7 Å of both atoms' shortest: F–Ga 1.5 per nm² at 1.94 Å, K–As 5.9 per nm² at 3.38–3.70 Å, K–Ga 1.5 per nm² at 3.50 Å", "structure": {"cell_A": [[0.0, 8.257, 0.0], [-8.257, 0.0, 0.0], [0.0, 0.0, 53.76]], "symbols": "Ga As As In In As As Ga Ga As As In In As As Ga Ga As As In In As As Ga Ga As As In In As As Ga Ga As As In In As As Ga Ga As As In In As As Ga Ga As As In In As As Ga Ga As As In In As As Ga K F K F K F K F K F K F K F K F K F K F K F K F K F K F K F K F K F K F K F K F K F K F K F K F K F K F K F K F K F K F K F K F K F K F K F", "substrate_atoms": 64, "positions_from_the_learned_potential_A": [[-2.06, 6.19, 6.62], [-6.2, 4.36, 6.65], [-2.07, 3.89, 6.66], [-0.0, 8.25, 8.34], [-0.0, 4.12, 8.35], [-8.25, 6.19, 9.96], [-0.0, 2.06, 9.96], [-2.06, 6.19, 11.32], [-2.06, 2.06, 11.32], [-6.19, 4.13, 12.68], [-2.06, 4.13, 12.68], [0.0, 0.0, 14.28], [0.0, 4.13, 14.28], [0.0, 6.19, 15.88], [0.0, 2.06, 15.88], [-2.06, 6.19, 17.25], [-2.06, 2.06, 17.25], [-6.19, 4.13, 18.61], [-2.06, 4.13, 18.61], [0.0, 0.0, 20.21], [0.0, 4.13, 20.21], [0.0, 6.19, 21.81], [0.0, 2.06, 21.81], [-2.06, 6.19, 23.17], [-2.06, 2.06, 23.17], [-6.2, 4.13, 24.52], [-2.08, 4.13, 24.54], [-8.22, 8.2, 26.15], [-8.25, 4.18, 26.14], [-0.22, 6.19, 27.83], [-8.04, 2.08, 27.8], [-2.07, 2.06, 27.71], [-6.19, 2.06, 6.62], [-2.07, 0.23, 6.65], [-6.19, 8.02, 6.66], [-4.13, 4.12, 8.34], [-4.13, 8.25, 8.35], [-4.12, 2.06, 9.96], [-4.13, 6.19, 9.96], [-6.19, 2.06, 11.32], [-6.19, 6.19, 11.32], [-2.06, 0.0, 12.68], [-6.19, 0.0, 12.68], [-4.13, 4.13, 14.28], [-4.13, 0.0, 14.28], [-4.13, 2.06, 15.88], [-4.13, 6.19, 15.88], [-6.19, 2.06, 17.25], [-6.19, 6.19, 17.25], [-2.06, 0.0, 18.61], [-6.19, 0.0, 18.61], [-4.13, 4.13, 20.21], [-4.13, 0.0, 20.21], [-4.13, 2.06, 21.81], [-4.13, 6.19, 21.81], [-6.19, 2.06, 23.17], [-6.19, 6.19, 23.17], [-2.05, 8.26, 24.54], [-6.19, 8.26, 24.52], [-4.17, 4.18, 26.15], [-4.14, 8.2, 26.13], [-4.35, 2.05, 27.79], [-3.9, 6.2, 27.83], [-6.19, 6.18, 28.42], [-6.97, 3.68, 47.14], [-4.49, 2.85, 47.11], [-4.48, 2.86, 44.48], [-6.96, 3.68, 44.49], [-6.97, 3.68, 41.82], [-4.49, 2.85, 41.82], [-4.49, 2.85, 39.17], [-6.97, 3.68, 39.17], [-6.97, 3.68, 36.52], [-4.49, 2.85, 36.52], [-4.5, 2.85, 33.88], [-6.96, 3.72, 33.79], [-7.02, 3.55, 31.07], [-4.51, 2.95, 31.33], [-3.66, 5.33, 47.14], [-1.19, 4.5, 47.11], [-1.18, 4.51, 44.48], [-3.66, 5.33, 44.49], [-3.66, 5.33, 41.82], [-1.19, 4.5, 41.82], [-1.19, 4.5, 39.17], [-3.66, 5.33, 39.17], [-3.66, 5.33, 36.52], [-1.19, 4.5, 36.52], [-1.2, 4.5, 33.88], [-3.7, 5.35, 33.8], [-3.55, 5.33, 31.11], [-1.14, 4.5, 31.3], [-5.32, 0.37, 47.14], [-2.84, 7.81, 47.11], [-2.83, 7.81, 44.48], [-5.31, 0.38, 44.49], [-5.32, 0.37, 41.82], [-2.84, 7.81, 41.82], [-2.84, 7.81, 39.17], [-5.32, 0.37, 39.17], [-5.32, 0.37, 36.52], [-2.84, 7.81, 36.52], [-2.82, 7.81, 33.88], [-5.32, 0.33, 33.79], [-5.25, 0.52, 31.08], [-2.89, 7.84, 31.3], [-2.01, 2.03, 47.14], [-7.79, 1.2, 47.11], [-7.78, 1.21, 44.48], [-2.01, 2.03, 44.49], [-2.01, 2.03, 41.82], [-7.79, 1.2, 41.82], [-7.79, 1.2, 39.17], [-2.01, 2.03, 39.17], [-2.01, 2.03, 36.52], [-7.79, 1.2, 36.52], [-7.78, 1.21, 33.89], [-2.01, 2.03, 33.87], [-2.0, 2.04, 31.24], [-7.77, 1.12, 31.33], [-0.36, 6.98, 47.14], [-6.14, 6.15, 47.11], [-6.13, 6.16, 44.48], [-0.36, 6.99, 44.49], [-0.36, 6.98, 41.82], [-6.14, 6.15, 41.82], [-6.14, 6.15, 39.17], [-0.36, 6.98, 39.17], [-0.36, 6.98, 36.52], [-6.14, 6.15, 36.52], [-6.14, 6.15, 33.9], [-0.33, 6.97, 33.81], [-0.48, 7.01, 31.12], [-6.17, 6.16, 30.33]], "relaxed_positions_A": [[-2.06, 6.19, 6.62], [-6.2, 4.36, 6.65], [-2.07, 3.89, 6.66], [-0.0, 8.25, 8.34], [-0.0, 4.12, 8.35], [-8.25, 6.19, 9.96], [-0.0, 2.06, 9.96], [-2.06, 6.19, 11.32], [-2.06, 2.06, 11.32], [-6.19, 4.13, 12.68], [-2.06, 4.13, 12.68], [0.0, 0.0, 14.28], [0.0, 4.13, 14.28], [0.0, 6.19, 15.88], [0.0, 2.06, 15.88], [-2.06, 6.19, 17.25], [-2.06, 2.06, 17.25], [-6.19, 4.13, 18.61], [-2.06, 4.13, 18.61], [0.0, 0.0, 20.21], [0.0, 4.13, 20.21], [0.0, 6.19, 21.81], [0.0, 2.06, 21.81], [-2.06, 6.19, 23.17], [-2.06, 2.06, 23.17], [-6.2, 4.13, 24.53], [-2.07, 4.13, 24.55], [-8.23, 8.19, 26.16], [-8.24, 4.17, 26.14], [-0.23, 6.17, 27.85], [-8.03, 2.06, 27.82], [-2.07, 2.06, 27.74], [-6.19, 2.06, 6.62], [-2.07, 0.23, 6.65], [-6.19, 8.02, 6.66], [-4.13, 4.12, 8.34], [-4.13, 8.25, 8.35], [-4.12, 2.06, 9.96], [-4.13, 6.19, 9.96], [-6.19, 2.06, 11.32], [-6.19, 6.19, 11.32], [-2.06, 0.0, 12.68], [-6.19, 0.0, 12.68], [-4.13, 4.13, 14.28], [-4.13, 0.0, 14.28], [-4.13, 2.06, 15.88], [-4.13, 6.19, 15.88], [-6.19, 2.06, 17.25], [-6.19, 6.19, 17.25], [-2.06, 0.0, 18.61], [-6.19, 0.0, 18.61], [-4.13, 4.13, 20.21], [-4.13, 0.0, 20.21], [-4.13, 2.06, 21.81], [-4.13, 6.19, 21.81], [-6.19, 2.06, 23.17], [-6.19, 6.19, 23.17], [-2.05, 8.26, 24.55], [-6.19, 8.25, 24.53], [-4.16, 4.19, 26.15], [-4.14, 8.22, 26.14], [-4.36, 2.07, 27.81], [-3.88, 6.21, 27.85], [-6.18, 6.18, 28.41], [-6.97, 3.68, 47.13], [-4.49, 2.85, 47.11], [-4.48, 2.86, 44.47], [-6.96, 3.68, 44.49], [-6.97, 3.68, 41.82], [-4.49, 2.85, 41.82], [-4.49, 2.85, 39.16], [-6.97, 3.68, 39.16], [-6.97, 3.68, 36.51], [-4.49, 2.85, 36.51], [-4.5, 2.84, 33.87], [-6.96, 3.72, 33.81], [-7.02, 3.56, 31.05], [-4.5, 2.95, 31.35], [-3.66, 5.33, 47.13], [-1.19, 4.5, 47.11], [-1.18, 4.51, 44.47], [-3.66, 5.34, 44.49], [-3.66, 5.33, 41.82], [-1.19, 4.5, 41.82], [-1.19, 4.5, 39.16], [-3.66, 5.33, 39.16], [-3.66, 5.33, 36.51], [-1.19, 4.5, 36.51], [-1.2, 4.51, 33.87], [-3.7, 5.35, 33.83], [-3.55, 5.32, 31.1], [-1.14, 4.49, 31.33], [-5.32, 0.38, 47.13], [-2.84, 7.81, 47.11], [-2.83, 7.82, 44.47], [-5.31, 0.38, 44.49], [-5.32, 0.38, 41.82], [-2.84, 7.81, 41.82], [-2.84, 7.81, 39.16], [-5.32, 0.38, 39.16], [-5.32, 0.38, 36.51], [-2.84, 7.81, 36.51], [-2.83, 7.81, 33.87], [-5.32, 0.34, 33.81], [-5.26, 0.51, 31.05], [-2.89, 7.84, 31.33], [-2.01, 2.03, 47.13], [-7.8, 1.2, 47.11], [-7.78, 1.21, 44.47], [-2.01, 2.03, 44.49], [-2.01, 2.03, 41.82], [-7.79, 1.2, 41.82], [-7.79, 1.2, 39.16], [-2.01, 2.03, 39.16], [-2.01, 2.03, 36.51], [-7.79, 1.2, 36.51], [-7.78, 1.21, 33.87], [-2.01, 2.03, 33.89], [-2.01, 2.03, 31.24], [-7.77, 1.12, 31.35], [-0.36, 6.98, 47.13], [-6.14, 6.16, 47.11], [-6.13, 6.16, 44.47], [-0.36, 6.99, 44.49], [-0.36, 6.98, 41.82], [-6.14, 6.16, 41.82], [-6.14, 6.16, 39.16], [-0.36, 6.98, 39.16], [-0.36, 6.98, 36.51], [-6.14, 6.16, 36.51], [-6.14, 6.16, 33.88], [-0.33, 6.97, 33.83], [-0.48, 7.01, 31.11], [-6.17, 6.16, 30.34]], "largest_force_eV_per_A": 0.073}, "notes_on_the_results": {"known_limit": "Our DFT code often warns that a k-mesh, which is shifted off Γ, lacks the crystal's symmetry. For 107 bulk crystals with that warning, the HSE06 gaps were within 0.1 eV of VASP's. Its effect on the slabs is untested. ", "warnings": ["InGaAs₂'s bare levels, and so the dipole, are those of its partly filled plane, and may be far from a real surface's. So may the line-up, where the crystals hardly bond.", "The joined cell has rearranged, moving an atom of Ga in InGaAs₂ by 1.4 Å, and another search could end elsewhere.", "Alone, the slab of InGaAs₂ has rearranged, moving an atom of Ga by 1.2 Å, much as in the joined cell. Its bare levels are that slab's, and the work is measured against it."]}, "run_times": ["structure search with the learned potential PET-MAD and D3 (134 atoms): 237 s on 16 vCPUs (AMD EPYC).", "r²SCAN+rVV10 potentials and edges of a bulk crystal in our DFT code, 2 runs (2 to 4 atoms): 5 to 6 s each on 16 vCPUs (AMD EPYC).", "HSE06 band edges of a bulk crystal in our DFT code, 2 runs (2 to 4 atoms): 5 to 7 s each on 16 vCPUs (AMD EPYC).", "r²SCAN+rVV10 relaxation of a slab in our DFT code, 5 runs (64 to 134 atoms): 27 to 648 s each on 16 vCPUs (Intel Xeon).", "r²SCAN+rVV10 single point of a slab in our DFT code, 5 runs (64 to 134 atoms): 49 to 561 s each on 16 vCPUs (AMD EPYC, Intel Xeon)."]}